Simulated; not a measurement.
{"formula": "Mn2Pd5As", "space_group": "Pbam", "property": "Bader charges", "method": {"name": "r²SCAN, with Bader's analysis of the density", "program": "our DFT code", "known_error": "In our tests on over 100 crystals, our DFT code's and VASP's mean charges of an element differed by 0.01 e in the median, and by about 0.3 e at most, in perchlorates, where our DFT code's match a calculation with all the electrons."}, "notes": ["A Bader charge is not an oxidation state: in a salt it's usually smaller, and in an alloy it also counts how the atoms share the space.", "Our own script averages the atoms' charges, and gives any maximum of the density on a bond between two like atoms of a non-metal or metalloid to those atoms.", "Electrons between the atoms, as in an electride, count as an atom's unless the density has a maximum there.", "The remaining notes are on the crystal's structure and ground state.", "r²SCAN can give a metal moments that are too large, or that the real one lacks, and can choose the wrong order."], "structure": {"cell": {"a": 5.464, "b": 10.658, "c": 4.132}, "sites": [["Mn", "4g", 0.1713, 0.1435, 0], ["Pd", "2b", 0, 0, 0.5], ["Pd", "4g", 0.188, 0.3948, 0], ["Pd", "4h", 0.0735, 0.7392, 0.5], ["As", "2d", 0, 0.5, 0.5]], "relaxed_in": "r²SCAN", "starting_structure": "a guess, made by putting other elements into another crystal's structure, and relaxing or resizing it with learned potentials"}, "values": {"mean_charges_e": {"Mn": 0.95, "Pd": -0.38, "As": -0.01}, "mean_basin_volumes_Å3": {"Mn": 11.0, "Pd": 16.6, "As": 15.2}}, "ground_state": {"method": "r²SCAN", "program": "our DFT code", "energy_above_hull_meV_per_atom": 20, "magnetic_order": "antiferromagnetic"}, "run_times": {"this_property": ["Our DFT code, r²SCAN single point with Bader charges (16 atoms, 378 k-points, spin-polarised): 1.8 min on 16 vCPUs (AMD EPYC)."]}}